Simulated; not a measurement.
{"formula": "AgS2O7", "space_group": "P-1", "property": "magnetic ground state among collinear orders", "method": {"name": "r²SCAN", "program": "dft", "known_error": "On insulators without a U in our tests, it told rightly whether a magnet has a net moment or is an antiferromagnet in 124 of 135, missed measured ordered moments by 0.4 μB on average, and gave an order to 9 of 22 that really have none. Its competing phases and elements may have used one too. Put on one zero, their energies agreed within 0.13 meV per atom in nine of ten, but about one magnetic run in fifty ended in another state."}, "notes": ["The moments are spins alone, and a site's is that within a sphere whose radius is about 0.4 of its atom's shortest bond.", "A label such as Ag1 counts that element's sites, in the structure's order."], "caution": "Some of these results are doubtful; see the notes after them.", "structure": {"cell": {"a": 5.218, "b": 6.884, "c": 8.715, "alpha": 90.74, "beta": 94.06, "gamma": 102.46}, "sites": [["Ag", "1a", 0, 0, 0], ["Ag", "1h", 0.5, 0.5, 0.5], ["S", "2i", 0.0433, 0.6344, 0.2548], ["S", "2i", 0.3224, 0.7462, 0.7933], ["O", "2i", 0.086, 0.2981, 0.6223], ["O", "2i", 0.1303, 0.8726, 0.8017], ["O", "2i", 0.1375, 0.779, 0.1398], ["O", "2i", 0.1796, 0.5267, 0.8507], ["O", "2i", 0.2483, 0.5256, 0.2978], ["O", "2i", 0.3626, 0.7233, 0.6301], ["O", "2i", 0.451, 0.2048, 0.1009]], "relaxed_in": "r²SCAN", "starting_structure": "a guess, made by putting other elements into another crystal's structure, and relaxing or resizing it with learned potentials"}, "values": {"magnetic_order": "ferrimagnetic", "kind_of_order_is_decided_in_this_method": true, "net_moment_μB_per_formula_unit": 0.0, "site_moments_μB": {"Ag1": 0.45, "Ag2": -0.46, "O2": 0.05, "O3": 0.05, "O5": -0.04, "O6": -0.04}, "list_of_orders": [{"order": "the ground state's order (spins opposed in none of the Ag1–Ag1 pairs at 5.22 Å, all of the Ag1–Ag2 pairs at 5.64 Å and all at 5.98 Å)", "energy_meV_per_magnetic_atom": -58}, {"order": "spins opposed in all of the Ag1–Ag1 pairs at 5.22 Å, none of the Ag1–Ag2 pairs at 5.64 Å and none at 5.98 Å", "energy_meV_per_magnetic_atom": -58}, {"order": "spins opposed in none of the Ag1–Ag1 pairs at 5.22 Å, none of the Ag1–Ag2 pairs at 5.64 Å and all at 5.98 Å", "energy_meV_per_magnetic_atom": -12.1}, {"order": "parallel spins", "energy_meV_per_magnetic_atom": 0}]}, "ground_state": {"method": "r²SCAN", "program": "dft", "energy_above_hull_meV_per_atom": 0}, "notes_on_the_results": {"notes": ["By their coarse meshes of k-points, the list's energies can be several meV off.", "Its opposed Ag moments are equal, as in an antiferromagnet, and it counts as ferrimagnetic only because no symmetry relates their sites. Spins are parallel out to 5.22 Å, and opposed in all of the Ag1–Ag2 pairs at 5.64 Å and in all at 5.98 Å.", "This is the lowest state found from 24 collinear starts. The list's distances and energies, per Ag, are from rougher runs with fewer k-points, on one structure close to the final one. With the two compared states relaxed and with the full k-points, this state lies 19.1 meV per Ag below parallel spins. The list leaves out further states, from −12.0 up. In the list, the state at 0 is a metal.", "Without a U, the gap in r²SCAN of a compound with moments on an open d shell can be several times too narrow."]}}